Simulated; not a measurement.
{"series": "Paramagnetic pairs with B on a site of Si in silicon, at the charge +1", "what_changes": "its partner (a small v is a vacancy)", "about": "These values are gathered from the members' own records, and the series may have further members that aren't given here. A pair of members is compared in the methods that have both. The methods disagree on it if two put it in opposite orders, each by more than any stated margin, and it's otherwise too close to tell if one is within that margin. Signs are counted likewise. A percentage is null where the mean size is within the margin. Agreement between methods doesn't show that they're right.", "quantities": [{"quantity": "the principal hyperfine coupling of ²⁹Si, for the shell and along the axis where it's largest in HSE06, in MHz", "methods_and_checks": ["These are calculated by DFT in VASP, in HSE06, a dielectric-dependent PBE0, r²SCAN and PBEsol, all at HSE06's static structure, with no spin–orbit coupling. Even in the hybrids, a small isotropic part can be off by tens of per cent or more for that reason, as each record's tests on radicals show. Each cell has one k-point. For the same spin density a coupling goes as 1/S. Against measured couplings, HSE06's median error in size was 7% for nuclei other than transition-metal guests' own, which passed our check, and 39% for those, which missed it: d³ and d⁵ ions were too small, and the d⁷ and d⁸ ions of Co, Ni and Cu too large."], "members": [{"member": "Au_Si, S = 1/2", "note": "its one k-point may be rough", "HSE06": -43.9, "DD-PBE0": -39.7, "r²SCAN": -46.7, "PBEsol": -37.3}, {"member": "Cr_i, S = 2", "HSE06": 11.1, "DD-PBE0": 9.9, "r²SCAN": 10.3, "PBEsol": 6.31}, {"member": "Fe_i, S = 2", "note": "In PBEsol this coupling differs between the one k-point and a mesh by 23% of the larger.", "HSE06": -12.2, "DD-PBE0": -12.3, "r²SCAN": -12.9, "PBEsol": -10.4}, {"member": "Mn_i, S = 5/2", "note": "In PBEsol this coupling differs between the one k-point and a mesh by 16% of the larger.", "HSE06": -7.31, "DD-PBE0": -7.94, "r²SCAN": -7.8, "PBEsol": -7.73}], "agreement": {"margin": 1.0, "all methods": {"on_each_member's_sign": {"agree": 4, "disagree": 0}, "on_each_pair's_order": {"agree": 6, "disagree": 0}}, "DD-PBE0 against HSE06": {"on_each_member's_sign": {"agree": 4, "disagree": 0}, "on_each_pair's_order": {"agree": 6, "disagree": 0}, "mean_difference": 0.567, "mean_absolute_difference_as_percent_of_the_mean_size": 8.2, "mean_absolute_difference_in_changes_between_members_as_percent_of_their_mean_size": 9.8}, "r²SCAN against HSE06": {"on_each_member's_sign": {"agree": 4, "disagree": 0}, "on_each_pair's_order": {"agree": 6, "disagree": 0}, "mean_difference": -1.2, "mean_absolute_difference_as_percent_of_the_mean_size": 6.4, "mean_absolute_difference_in_changes_between_members_as_percent_of_their_mean_size": 4.1}, "PBEsol against HSE06": {"on_each_member's_sign": {"agree": 4, "disagree": 0}, "on_each_pair's_order": {"agree": 6, "disagree": 0}, "mean_difference": 0.797, "mean_absolute_difference_as_percent_of_the_mean_size": 18.3, "mean_absolute_difference_in_changes_between_members_as_percent_of_their_mean_size": 21.4}}}]}